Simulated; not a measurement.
{"formula": "KNa3TcO5", "space_group": "C2/m", "property": "magnetic ordering temperature, exchange couplings and magnons", "method": {"name": "r²SCAN fit to collinear orders' energies, with a classical Monte Carlo", "program": "The DFT code and UppASD 6.0.2", "known_error": "On insulators in our tests, it came within a quarter of the measured ordering temperature for 8 of 17, and was mostly too high."}, "notes": ["The couplings are from the energies of collinear orders, with the relaxed crystal held. 19 runs were made, in cells of up to 40 atoms. The k-meshes have 36 to 75 points.", "The magnons are from linear spin-wave theory without anisotropy.", "The Curie–Weiss temperature is much rougher than an ordering temperature, and can have the wrong sign where couplings compete.", "A coupling's neighbours are the number of such pairs that an atom of its first site has, on average.", "With the same couplings, quantum spins S would have mean-field and Curie–Weiss temperatures (S + 1)/S times as large as these classical ones.", "The remaining notes are on the crystal's structure and ground state.", "r²SCAN can choose the wrong magnetic order, or give one to a crystal that really has none."], "caution": "The crystal's structure or ground state is in some doubt; see the notes after the results.", "structure": {"cell": {"a": 8.924, "b": 7.449, "c": 8.945, "beta": 103.99}, "sites": [["K", "4g", 0, 0.2491, 0], ["Na", "4i", 0.3129, 0, 0.2343], ["Na", "8j", 0.0967, 0.2432, 0.3864], ["Tc", "4i", 0.1936, 0, 0.7656], ["O", "4i", 0.023, 0, 0.2391], ["O", "4i", 0.2474, 0, 0.969], ["O", "4i", 0.4048, 0, 0.7498], ["O", "8j", 0.1649, 0.2135, 0.6572]], "relaxed_in": "r²SCAN", "starting_structure": "a guess, made by putting other elements into another crystal's structure, and relaxing or resizing it with learned potentials"}, "values": {"neel_temperature_K": 10, "mean_field_temperature_K": 17, "curie_weiss_temperature_K": -16, "model_keeps_the_order": true, "magnon_bandwidth_meV": 8.9, "fastest_magnon_speed_km_per_s": 5.7, "slowest_magnon_speed_km_per_s": 1.1, "mean_spins_with_what_they_induce_μB": {"Tc": 1.0}, "chief_couplings": [{"pair": "Tc–Tc", "distance_Å": 5.16, "neighbours": 1, "spins": "opposed", "J_meV": -0.02}, {"pair": "Tc–Tc", "distance_Å": 5.52, "neighbours": 2, "spins": "parallel", "J_meV": 0.01}, {"pair": "Tc–Tc", "distance_Å": 5.81, "neighbours": 4, "spins": "opposed", "J_meV": -1.04}, {"pair": "Tc–Tc", "distance_Å": 6.04, "neighbours": 1, "spins": "opposed", "J_meV": -0.03}, {"pair": "Tc–Tc", "distance_Å": 6.04, "neighbours": 1, "spins": "opposed", "J_meV": -0.02}, {"pair": "Tc–Tc", "distance_Å": 6.31, "neighbours": 2, "spins": "parallel", "J_meV": 0.05}, {"pair": "Tc–Tc", "distance_Å": 7.45, "neighbours": 2, "spins": "parallel", "J_meV": -0.01}]}, "ground_state": {"method": "r²SCAN", "program": "dft", "energy_above_hull_meV_per_atom": 0, "magnetic_order": "antiferromagnetic"}, "notes_on_the_results": {"notes": ["They are fitted to E = −Σ J e·e over pairs of unit vectors, so a positive J favours parallel spins. There are 7 couplings, out to 7.4 Å, which take in those of longer bonds. The fit misses the energies by 0.01 meV per spin, where those energies span 4.3 meV per spin.", "All of one atom's couplings add up to: Tc +4.32 meV. In such a sum each counts as positive where it favours this order. In the model, parallel spins lie 4.2 meV per spin above this order, with the structure held.", "In the model this order is stable against every small turn, so no spiral, canting or other order lies lower.", "The remaining notes are on the crystal's structure and ground state.", "Without a U, the gap in r²SCAN of a compound with moments on an open d shell can be several times too narrow."]}, "run_times": {"this_property": ["r²SCAN single point, 19 runs (spin-polarised): from 11 s (20 atoms, 75 k-points) to 61 s (40 atoms, 36 k-points) on 16 vCPUs, summing to 8.4 min.", "UppASD, classical Heisenberg Monte Carlo temperature scan with the model's ground state and spin waves (4 spins and 26 couplings per cell, supercells of some thousands of spins): 24 s on 16 vCPUs (AMD EPYC).", "Together these used 2.3 vCPU-hours."]}}